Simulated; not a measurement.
{"subject": "Diffusion of S along the coincidence interface of Ir(111) with N-terminated TiN(111)", "series": ["Solutes and the host's own atoms diffusing along the coincidence interface of Ir(111) with N-terminated TiN(111), in which the moving element changes", "Diffusion of S along interfaces of Ir (fcc), in which the liner or cap changes"], "method": "Plane-wave PAW r²SCAN, at a cutoff of 570 eV, with no spin–orbit coupling, zero-point energy, tunnelling or entropy. The periodic cell has 184 sites and one defect, 10.9 Å from its images. Its size is fixed, as are the atoms at its second interface, 12.8 Å away through the Ir and 9.0 Å on the other side. The perfect crystal's cell has 108 sites, and meshes that are about as dense. A learned potential proposed the defect's forms and the hops between them, some of several atoms at once, from 4.5 Å into the Ir, where heights are negative, to 1.0 Å beyond the interface. The guest wasn't tried on the sites of the TiN or inside that, where it may lie lower. An optimiser of ours then relaxed on r²SCAN's forces the forms that might be lowest, and the forms and saddles of the lowest routes, aiming at 0.03 eV/Å, on 4 k-points and with a Gaussian smearing of 0.25 eV. Those runs had no spin. It passed by those of the host's hops that the potential, corrected by the case's DFT results, put about 0.3 eV or more under their route's top. For some lesser hop it found only a path that stays under the route's top, and no saddle. Hops in which atoms pass from site to site in a ring round the cell were left out. Each relaxed hop was traced from end to end, in steps that move no atom by more than about 1 Å, so a short one may have no points but its ends and its top. No frequencies were calculated. Each energy is a single point on 25 k-points, with a search for lower electronic states, extrapolated from a smearing of 0.15 eV. There the program solves a few k-points and interpolates to the rest, and the search's trials take a coarser mesh. The other methods are such single points on r²SCAN's deciding structures, on 25 k-points, scaled to their own volume of Ir: PBEsol (480 eV, lengths × 0.9959) and RPBE (480 eV, lengths × 1.011). Lengths, charges and moments are r²SCAN's. A route is a chain of hops that carries S on without end, at least partly along the named direction, and its migration barrier is its highest point over that defect's lowest form. A guest and its vacancy or extra atom travel together, within about half the cell's width, so routes on which they part are left out. Each activation energy counts from the lowest state in its own cell, so where the interface binds the mover it can have a higher one than the crystal and still carry more. An activation energy adds the cost of forming that defect from the lowest state of S in the same cell, with the host's atoms taken from or given to the perfect crystal.", "known_errors": "In random cases without a gap, a second search, twice as hard and on another potential, changed the easiest direction's value by 0.03 eV on average (2% of the mean value), and by over 0.1 eV in 4 of 32, and the other direction's by 0.02 eV on average (1% of the mean value), and by over 0.1 eV in 3 of 32. In tests, mostly of metals' grain boundaries, a new search in a cell of about twice the area changed the easiest direction's value by 0.15 eV on average (8% of the mean value), and by over 0.1 eV in 7 of 12, and the other direction's by 0.13 eV on average (6% of the mean value), and by over 0.1 eV in 3 of 11. One ordered boundary or interface at 0 K isn't a real one, which is more disordered and has many routes.", "lab_check": "This sort missed its lab check, of activation energies along wires' interfaces. Differences between liners or caps were off by 0.39 eV, or 128% of their measured size. Real liners and caps are often amorphous, and ours are crystals.", "clean_interface": {"method": "r²SCAN", "surface_cells_of_wire_and_partner": [16, 13], "angle_between_their_shortest_lattice_vectors_deg": 13.9, "wire_strain_percent": 0, "partner_principal_strains_percent": [0.8, 0.8], "wire_thickness_A": 12.8, "partner_thickness_A": 8.9, "wire_atoms_in_a_full_layer": 16, "wire_atoms_added_at_the_interface": -3, "wires_outer_layers": [{"atoms": 13, "spacing_from_the_partners_first_layer_A": 1.87}], "pairs_across_the_interface": {"Ir-N": {"shortest_A": 1.98, "within_2.54_A": {"pairs_per_nm2": 12.7, "mean_A": 2.0}}, "Ir-Ti": {"shortest_A": 2.95, "within_3.61_A": {"pairs_per_nm2": 29.3, "mean_A": 3.27}}}, "work_of_separation_J_m2": 2.52, "parted_face": "The faces keep the interface's own arrangement or number of atoms, so they aren't both perfect.", "work_of_adhesion_against_a_perfect_face_J_m2": 1.86, "work_of_parting_one_layer_within_the_wire_J_m2": 4.74, "found_by": "learned potentials' searches over translations and the number of the wire's atoms, with the lowest forms relaxed in r²SCAN. The orientation and termination were chosen, and the interface was kept sharp."}, "in_the_perfect_crystal": [{"defect": "S on a site", "searched": {"PET-MAD": {"starts": 5, "forms": 2}, "r²SCAN": {"forms": 2}}, "forms": [{"form": "A", "S": {"neighbours_A": {"Ir": [2.34, 2.34, 2.35, 2.35]}, "next_atom_beyond_those_A": 2.83, "Voronoi_volume_A3": 14.2, "from_the_nearest_Ir_site_A": 0.62, "Bader_charge_e": -0.19}, "over_the_lowest_form_eV": {"r²SCAN": 0.0}}, {"form": "B", "S": {"neighbours_A": {"Ir": [2.3, 2.31, 2.31]}, "next_atom_beyond_those_A": 2.79, "Voronoi_volume_A3": 14.3, "from_the_nearest_Ir_site_A": 0.58, "Bader_charge_e": -0.17}, "over_the_lowest_form_eV": {"r²SCAN": 0.07}}], "lowest_form_over_the_lowest_state_of_S_here_eV": {"r²SCAN": 0.0, "PBEsol": 0.0, "RPBE": 0.0}}, {"defect": "S in place of Ir, with one Ir vacancy", "searched": {"PET-MAD": {"starts": 20, "forms": 9, "paths": 128}, "r²SCAN": {"forms": 2, "paths": 5, "further_tops_looked_at": 1}}, "forms": [{"form": "A", "S": {"neighbours_A": {"Ir": [2.35, 2.35, 2.35, 2.35]}, "next_atom_beyond_those_A": 2.92, "Voronoi_volume_A3": 16.8, "from_the_nearest_Ir_site_A": 0.96, "Bader_charge_e": -0.24}, "emptiest_Ir_site_before_it_was_emptied": {"neighbours_A": {"Ir": [2.72, 2.72, 2.72, 2.72, 2.72, 2.72, 2.72, 2.72, 2.72, 2.72, 2.72, 2.72]}, "next_atom_beyond_those_A": 3.84, "Voronoi_volume_A3": 14.2}, "nearest_atom_to_that_site_now_A": 1.76, "S_to_that_A": 1.76, "over_the_lowest_form_eV": {"r²SCAN": 0.0}}, {"form": "B", "S": {"neighbours_A": {"Ir": [2.27, 2.27, 2.5, 2.5]}, "next_atom_beyond_those_A": 2.82, "Voronoi_volume_A3": 15.8, "from_the_nearest_Ir_site_A": 0.6, "Bader_charge_e": -0.19}, "emptiest_Ir_site_before_it_was_emptied": {"neighbours_A": {"Ir": [2.72, 2.72, 2.72, 2.72, 2.72, 2.72, 2.72, 2.72, 2.72, 2.72, 2.72, 2.72]}, "next_atom_beyond_those_A": 3.84, "Voronoi_volume_A3": 14.2}, "nearest_atom_to_that_site_now_A": 2.52, "S_to_that_A": 2.52, "over_the_lowest_form_eV": {"r²SCAN": 0.45}}], "lowest_form_over_the_lowest_state_of_S_here_eV": {"r²SCAN": 0.74, "PBEsol": 1.05, "RPBE": 0.8}, "main_hops": [{"hop": 1, "between_forms": ["B", "A"], "atoms_that_move_A": [["Ir", 2.68]], "Ir_at_the_top": {"neighbours_A": {"S": [2.28], "Ir": [2.53, 2.57, 2.59, 2.8, 2.84, 2.86]}, "next_atom_beyond_those_A": 3.28, "Voronoi_volume_A3": 17.6, "Bader_charge_e": 0.11}, "top_over_its_two_ends_eV": {"r²SCAN": [1.52, 1.97]}, "top_over_the_lowest_form_eV": {"r²SCAN": 1.97}}], "lowest_route_in_any_direction": {"hops_in_a_repeat": 7, "repeat_A": 2.72, "highest_hop": 1, "migration_barrier_eV": {"r²SCAN": 1.97, "PBEsol": 1.97, "RPBE": 1.83}}}, {"defect": "S as an interstitial, or on a site beside an interstitial Ir atom", "not_calculated": "The learned potential put this defect's forms, and any routes that it found, over 1 eV above another's."}], "at_the_interface": [{"defect": "S on a site", "searched": {"PET-MAD": {"starts": 45, "forms": 30}, "r²SCAN": {"forms": 2}}, "forms": [{"form": "A", "S": {"height_A": -1.84, "neighbours_A": {"Ir": [2.18, 2.29, 2.29, 2.32]}, "next_atom_beyond_those_A": 2.93, "Voronoi_volume_A3": 17.3, "from_the_nearest_Ir_site_A": 1.62, "Bader_charge_e": -0.22}, "over_the_lowest_form_eV": {"r²SCAN": 0.0}}, {"form": "B", "S": {"height_A": -1.27, "neighbours_A": {"Ir": [2.27, 2.35, 2.35, 2.72], "N": [2.58]}, "next_atom_beyond_those_A": 2.95, "Voronoi_volume_A3": 17.0, "from_the_nearest_Ir_site_A": 0.56, "Bader_charge_e": -0.2}, "over_the_lowest_form_eV": {"r²SCAN": 0.09}}], "lowest_form_over_the_lowest_state_of_S_here_eV": {"r²SCAN": 0.02, "RPBE": 0.06}}, {"defect": "S in place of Ir, with one Ir vacancy", "searched": {"PET-MAD": {"starts": 292, "forms": 379, "paths": 542}, "r²SCAN": {"forms": 27, "paths": 15, "further_tops_looked_at": 4}}, "forms": [{"form": "A", "S": {"height_A": -1.46, "neighbours_A": {"Ir": [2.25, 2.26, 2.28]}, "next_atom_beyond_those_A": 2.84, "Voronoi_volume_A3": 19.1, "from_the_nearest_Ir_site_A": 1.51, "Bader_charge_e": -0.14}, "emptiest_Ir_site_before_it_was_emptied": {"height_A": -0.91, "neighbours_A": {"N": [2.0]}, "next_atom_beyond_those_A": 2.58, "Voronoi_volume_A3": 14.3}, "nearest_atom_to_that_site_now_A": 1.73, "S_to_that_A": 1.73, "over_the_lowest_form_eV": {"r²SCAN": 0.0}}, {"form": "B", "S": {"height_A": -1.46, "neighbours_A": {"Ir": [2.25, 2.26, 2.28]}, "next_atom_beyond_those_A": 2.86, "Voronoi_volume_A3": 19.1, "from_the_nearest_Ir_site_A": 1.42, "Bader_charge_e": -0.14}, "emptiest_Ir_site_before_it_was_emptied": {"height_A": -0.94, "neighbours_A": {"N": [1.99]}, "next_atom_beyond_those_A": 2.61, "Voronoi_volume_A3": 14.5}, "nearest_atom_to_that_site_now_A": 1.74, "S_to_that_A": 1.74, "over_the_lowest_form_eV": {"r²SCAN": 0.1}}, {"form": "C", "S": {"height_A": -2.11, "neighbours_A": {"Ir": [2.25, 2.32, 2.36, 2.47]}, "next_atom_beyond_those_A": 3.16, "Voronoi_volume_A3": 18.9, "from_the_nearest_Ir_site_A": 1.47, "Bader_charge_e": -0.25}, "emptiest_Ir_site_before_it_was_emptied": {"height_A": -3.08, "neighbours_A": {"Ir": [2.57, 2.69, 2.69, 2.69, 2.7, 2.71, 2.73, 2.73, 2.74, 2.74, 2.83]}, "next_atom_beyond_those_A": 3.64, "Voronoi_volume_A3": 15.2}, "nearest_atom_to_that_site_now_A": 1.9, "S_to_that_A": 1.9, "over_the_lowest_form_eV": {"r²SCAN": 0.12}}, {"form": "D", "S": {"height_A": -1.61, "neighbours_A": {"Ir": [2.21, 2.24, 2.32, 2.39]}, "next_atom_beyond_those_A": 2.99, "Voronoi_volume_A3": 17.8, "from_the_nearest_Ir_site_A": 1.93, "Bader_charge_e": -0.24}, "emptiest_Ir_site_before_it_was_emptied": {"height_A": -3.08, "neighbours_A": {"Ir": [2.57, 2.69, 2.69, 2.69, 2.7, 2.71, 2.73, 2.73, 2.74, 2.74, 2.83]}, "next_atom_beyond_those_A": 3.64, "Voronoi_volume_A3": 15.2}, "nearest_atom_to_that_site_now_A": 2.47, "S_to_that_A": 2.64, "over_the_lowest_form_eV": {"r²SCAN": 1.4}}], "lowest_form_over_the_lowest_state_of_S_here_eV": {"r²SCAN": 0.6, "RPBE": 0.23}, "main_hops": [{"hop": 1, "between_forms": ["D", "C"], "atoms_that_move_A": [["Ir", 2.54], ["S", 1.26]], "S_at_the_top": {"height_A": -1.66, "neighbours_A": {"Ir": [2.18, 2.28, 2.31, 2.32]}, "next_atom_beyond_those_A": 2.86, "Voronoi_volume_A3": 15.5, "Bader_charge_e": -0.26}, "top_over_its_two_ends_eV": {"r²SCAN": [0.81, 2.09]}, "top_over_the_lowest_form_eV": {"r²SCAN": 2.21}}], "lowest_route_along_[-101]": {"hops_in_a_repeat": 25, "repeat_A": {"[-101]": 5.44, "[1-21]": 9.42}, "highest_hop": 1, "migration_barrier_eV": {"r²SCAN": 2.21, "PBEsol": 2.39, "RPBE": 2.46}}, "lowest_route_along_[1-21]": {"hops_in_a_repeat": 25, "repeat_A": {"[-101]": 5.44, "[1-21]": 9.42}, "highest_hop": 1, "migration_barrier_eV": {"r²SCAN": 2.21, "PBEsol": 2.39, "RPBE": 2.46}}}, {"defect": "S as an interstitial, or on a site beside an interstitial Ir atom", "searched": {"PET-MAD": {"starts": 337, "forms": 196, "paths": 514}, "r²SCAN": {"forms": 25, "paths": 12, "further_tops_looked_at": 18}}, "forms": [{"form": "A", "S": {"height_A": -1.36, "neighbours_A": {"Ir": [2.3, 2.31, 2.39, 2.48, 2.52, 2.54], "N": [2.79]}, "next_atom_beyond_those_A": 2.96, "Voronoi_volume_A3": 13.8, "from_the_nearest_Ir_site_A": 2.23, "Bader_charge_e": -0.25}, "host_atoms_well_off_their_sites": 1, "over_the_lowest_form_eV": {"r²SCAN": 0.0}}, {"form": "B", "S": {"height_A": -1.41, "neighbours_A": {"Ir": [2.35, 2.35, 2.46, 2.48, 2.49, 2.61], "N": [2.81]}, "next_atom_beyond_those_A": 2.98, "Voronoi_volume_A3": 14.4, "from_the_nearest_Ir_site_A": 2.24, "Bader_charge_e": -0.26}, "over_the_lowest_form_eV": {"r²SCAN": 0.05}}, {"form": "C", "S": {"height_A": -1.32, "neighbours_A": {"Ir": [2.3, 2.31, 2.32, 2.35, 2.56, 2.83], "N": [2.73]}, "next_atom_beyond_those_A": 2.9, "Voronoi_volume_A3": 14.2, "from_the_nearest_Ir_site_A": 0.79, "Bader_charge_e": -0.25}, "Ir_atom_farthest_off_a_site": {"height_A": -0.84, "neighbours_A": {"N": [1.98]}, "next_atom_beyond_those_A": 2.55, "Voronoi_volume_A3": 14.6, "from_the_nearest_Ir_site_A": 1.75}, "S_to_that_A": 5.19, "host_atoms_well_off_their_sites": 2, "over_the_lowest_form_eV": {"r²SCAN": 0.33}}, {"form": "D", "S": {"height_A": -1.19, "neighbours_A": {"Ir": [2.17, 2.21, 2.24, 2.34]}, "next_atom_beyond_those_A": 2.62, "Voronoi_volume_A3": 14.6, "from_the_nearest_Ir_site_A": 1.71, "Bader_charge_e": -0.17}, "Ir_atom_farthest_off_a_site": {"height_A": -0.85, "neighbours_A": {"N": [2.0]}, "next_atom_beyond_those_A": 2.56, "Voronoi_volume_A3": 14.5, "from_the_nearest_Ir_site_A": 1.83}, "S_to_that_A": 4.8, "host_atoms_well_off_their_sites": 2, "over_the_lowest_form_eV": {"r²SCAN": 1.08}}], "lowest_form_over_the_lowest_state_of_S_here_eV": {"r²SCAN": 0.0, "PBEsol": 0.0, "RPBE": 0.0}, "main_hops": [{"hop": 1, "between_forms": ["D", "one that isn't listed"], "atoms_that_move_A": [["Ir", 1.63]], "Ir_at_the_top": {"height_A": -0.97, "neighbours_A": {"N": [1.97], "S": [2.19]}, "next_atom_beyond_those_A": 2.5, "Voronoi_volume_A3": 16.5, "Bader_charge_e": 0.34}, "top_over_the_lowest_form_eV": {"r²SCAN": 1.35}}, {"hop": 2, "between_forms": ["C", "D"], "atoms_that_move_A": [["S", 1.82]], "S_at_the_top": {"height_A": -1.23, "neighbours_A": {"Ir": [2.14, 2.16, 2.18]}, "next_atom_beyond_those_A": 2.54, "Voronoi_volume_A3": 15.7, "Bader_charge_e": -0.16}, "top_over_its_two_ends_eV": {"r²SCAN": [1.03, 0.28]}, "top_over_the_lowest_form_eV": {"r²SCAN": 1.36}}], "lowest_route_along_[-101]": {"hops_in_a_repeat": 14, "repeat_A": {"[-101]": 5.44, "[1-21]": 9.42}, "highest_hop": 2, "migration_barrier_eV": {"r²SCAN": 1.36, "PBEsol": 1.5, "RPBE": 1.29}}, "lowest_route_along_[1-21]": {"hops_in_a_repeat": 14, "repeat_A": {"[-101]": 5.44, "[1-21]": 9.42}, "highest_hop": 2, "migration_barrier_eV": {"r²SCAN": 1.36, "PBEsol": 1.5, "RPBE": 1.29}}}], "result": {"in the perfect crystal": {"carried_in_r²SCAN_by": "S in place of Ir, with one Ir vacancy", "activation_energy_eV": {"r²SCAN": 2.72, "PBEsol": 3.02, "RPBE": 2.62}}, "along [-101]": {"carried_in_r²SCAN_by": "S as an interstitial, or on a site beside an interstitial Ir atom", "activation_energy_eV": {"r²SCAN": 1.36, "PBEsol": 1.5, "RPBE": 1.29}}, "along [1-21]": {"carried_in_r²SCAN_by": "S as an interstitial, or on a site beside an interstitial Ir atom", "activation_energy_eV": {"r²SCAN": 1.36, "PBEsol": 1.5, "RPBE": 1.29}}, "segregation_energy_eV_negative_if_bound": {"r²SCAN": -2.58, "RPBE": -2.26}, "easiest_top_over_the_lowest_state_in_the_perfect_crystal_eV": {"r²SCAN": -1.22, "RPBE": -0.98}, "easiest_direction_less_the_perfect_crystal_eV": {"r²SCAN": -1.35, "PBEsol": -1.51, "RPBE": -1.34}, "with_the_segregation_energy_counted": {"about": "That difference plus the segregation energy is the change in the activation energy of the flux of S, while it's dilute and in equilibrium with the perfect crystal. A strongly bound one soon fills its sites, and then gains less.", "easiest_direction_less_the_perfect_crystal_eV": {"r²SCAN": -3.94, "PBEsol": -4.12, "RPBE": -3.6}, "agreement": "The methods agree on the sign. In r²SCAN, PBEsol and RPBE that flux has a lower activation energy along the interface. They span 0.52 eV, or 13% of the largest."}, "log10_rates": {"about": "The common logarithm of (kT/h) exp(−E/kT), per second, with that activation energy as E. The prefactor is assumed, and entropies and correlation are left out, so it may be off by a few powers of ten.", "at_100_C": {"easiest direction": {"r²SCAN": -5.5, "PBEsol": -7.4, "RPBE": -4.5, "spread": 2.9}, "perfect crystal": {"r²SCAN": -23.8, "PBEsol": -27.9, "RPBE": -22.5, "spread": 5.4}}, "at_400_C": {"easiest direction": {"r²SCAN": 3.0, "PBEsol": 1.9, "RPBE": 3.5, "spread": 1.6}, "perfect crystal": {"r²SCAN": -7.2, "PBEsol": -9.5, "RPBE": -6.5, "spread": 3.0}}}}, "structures": {"of": "S as an interstitial, or on a site beside an interstitial Ir atom, at the interface, relaxed in r²SCAN", "cell_A": [[10.8748, 0.0, 0.0], [-5.4374, 9.4178, 0.0], [0.0246, 1.0838, 21.7513]], "interface_at_z_A": 10.88, "symbols": "Ti Ti Ti Ti Ti Ti Ti Ti Ti Ti Ti Ti Ti N N N N N N N N N N N N N Ir Ir Ir Ir Ir Ir Ir Ir Ir Ir Ir Ir Ir Ir Ir Ir N N N N N N N N N N N N N Ti Ti Ti Ti Ti Ti Ti Ti Ti Ti Ti Ti Ti N N N N N N N N N N N N N Ti Ti Ti Ti Ti Ti Ti Ti Ti Ti Ti Ti Ti N N N N N N N N N N N N N Ir Ir Ir Ir Ir Ir Ir Ir Ir Ir Ir Ir Ir Ir Ir Ir Ir Ir Ir Ir Ir Ir Ir Ir Ir Ir Ir Ir Ir Ir Ir Ir Ir Ir Ir Ir Ir Ir Ir Ir Ir Ir Ir Ir Ir Ir Ir Ir Ir Ir Ir Ir Ir Ir Ir Ir Ir Ir Ir Ir Ir Ir Ir Ir Ir Ir Ir Ir Ir Ir Ir Ir Ir Ir Ir Ir Ir S", "lowest_form_A": [[-1.74, 6.81, 17.89], [-3.87, 8.96, 17.81], [6.26, 5.95, 17.87], [-0.41, 1.74, 17.83], [4.16, 8.18, 17.8], [3.39, 5.27, 17.8], [8.43, 3.88, 17.87], [7.55, 0.94, 17.8], [1.25, 7.51, 17.8], [0.48, 4.67, 17.81], [5.47, 3.04, 17.79], [-0.9, 9.64, 17.83], [2.5, 2.42, 17.76], [-3.46, 7.29, 18.78], [5.38, 9.48, 18.75], [4.62, 6.47, 18.8], [8.8, 2.2, 18.81], [2.51, 8.69, 18.97], [1.76, 5.81, 18.75], [6.7, 4.22, 18.77], [5.82, 1.37, 18.75], [-0.46, 7.97, 18.8], [-1.16, 5.14, 18.77], [3.79, 3.55, 18.68], [-2.59, 10.16, 18.69], [0.88, 2.96, 18.69], [5.29, 10.16, 20.67], [9.23, 3.09, 20.64], [7.95, 5.56, 20.82], [6.76, 7.88, 20.67], [-2.85, 10.26, 20.67], [1.11, 3.15, 20.68], [-0.32, 5.43, 20.66], [-1.41, 7.91, 20.64], [-0.14, 10.37, 20.66], [3.84, 3.27, 20.67], [2.39, 5.57, 20.67], [1.18, 7.92, 20.71], [2.51, 10.25, 20.71], [6.53, 3.37, 20.66], [5.17, 5.69, 20.64], [3.86, 7.93, 20.71], [8.75, 2.12, 11.86], [6.64, 4.36, 11.8], [5.88, 1.38, 11.78], [4.57, 6.49, 11.77], [3.68, 3.52, 11.77], [2.94, 0.64, 11.87], [2.52, 8.63, 11.85], [1.6, 5.7, 11.9], [0.76, 2.85, 11.85], [5.44, 9.38, 11.83], [-0.41, 7.9, 11.92], [-1.32, 5.06, 11.92], [-3.37, 7.24, 11.86], [-0.91, 3.34, 12.79], [7.87, 5.55, 12.8], [7.08, 2.65, 12.7], [5.8, 7.68, 12.76], [4.92, 4.77, 12.65], [4.21, 1.86, 12.69], [3.76, 9.86, 12.87], [2.89, 6.94, 12.73], [2.03, 4.0, 12.79], [1.24, 1.13, 12.77], [0.87, 9.12, 12.8], [-0.04, 6.21, 12.82], [-2.08, 8.39, 12.81], [8.33, 3.84, 14.12], [6.25, 6.01, 14.11], [5.42, 3.1, 14.07], [4.17, 8.17, 14.09], [3.34, 5.27, 14.08], [2.49, 2.38, 14.1], [7.51, 0.93, 14.1], [1.25, 7.45, 14.13], [0.38, 4.56, 14.14], [-0.44, 1.67, 14.11], [-0.85, 9.62, 14.11], [-1.7, 6.74, 14.16], [-3.78, 8.9, 14.12], [-1.28, 5.06, 15.34], [-3.38, 7.24, 15.33], [6.67, 4.32, 15.3], [5.4, 9.41, 15.31], [4.61, 6.52, 15.29], [3.77, 3.6, 15.25], [8.73, 2.14, 15.31], [2.51, 8.65, 15.31], [1.7, 5.78, 15.3], [0.78, 2.87, 15.29], [5.86, 1.38, 15.28], [-0.42, 7.94, 15.34], [-2.52, 10.13, 15.27], [7.93, 5.54, 16.53], [5.82, 7.71, 16.5], [5.02, 4.8, 16.47], [3.75, 9.88, 16.52], [2.92, 6.98, 16.51], [2.1, 4.09, 16.45], [7.1, 2.62, 16.49], [0.83, 9.16, 16.51], [0.01, 6.27, 16.5], [-0.86, 3.37, 16.49], [4.17, 1.9, 16.44], [-2.11, 8.43, 16.49], [1.23, 1.2, 16.46], [-4.25, 8.41, 1.1], [-0.22, 1.32, 1.11], [-1.59, 3.66, 1.14], [-2.88, 6.08, 1.15], [-1.55, 8.43, 1.11], [2.5, 1.35, 1.09], [1.12, 3.67, 1.1], [-0.19, 6.04, 1.1], [1.13, 8.42, 1.13], [5.2, 1.39, 1.1], [3.83, 3.72, 1.11], [2.49, 6.04, 1.13], [3.88, 8.4, 1.13], [7.9, 1.33, 1.1], [6.53, 3.73, 1.14], [5.23, 6.09, 1.1], [-2.92, 7.64, 3.33], [1.14, 0.58, 3.32], [-0.22, 2.93, 3.32], [-1.57, 5.28, 3.35], [-0.21, 7.64, 3.33], [3.85, 0.58, 3.34], [2.5, 2.94, 3.32], [1.15, 5.29, 3.33], [2.51, 7.63, 3.31], [6.57, 0.57, 3.32], [5.22, 2.94, 3.35], [3.88, 5.29, 3.31], [5.24, 7.64, 3.31], [9.3, 0.56, 3.3], [7.93, 2.92, 3.33], [6.6, 5.28, 3.32], [-1.56, 6.86, 5.56], [-2.94, 9.22, 5.56], [1.16, 2.17, 5.53], [-0.19, 4.51, 5.55], [1.15, 6.87, 5.55], [-0.24, 9.22, 5.54], [3.85, 2.17, 5.55], [2.53, 4.53, 5.54], [3.89, 6.86, 5.52], [2.48, 9.22, 5.52], [6.56, 2.14, 5.54], [5.25, 4.51, 5.55], [6.6, 6.86, 5.55], [5.23, 9.21, 5.52], [9.31, 2.15, 5.54], [7.97, 4.49, 5.57], [-0.19, 6.1, 7.78], [-1.62, 8.45, 7.78], [2.49, 1.43, 7.76], [1.24, 3.79, 7.77], [2.57, 6.14, 7.75], [1.09, 8.48, 7.76], [5.15, 1.41, 7.77], [3.94, 3.78, 7.75], [5.3, 6.09, 7.76], [3.87, 8.43, 7.67], [7.88, 1.38, 7.7], [6.6, 3.68, 7.76], [-2.91, 6.03, 7.78], [-4.3, 8.42, 7.76], [-0.16, 1.4, 7.71], [-1.52, 3.7, 7.77], [1.32, 5.47, 9.94], [-0.3, 7.72, 9.94], [3.53, 0.61, 9.97], [2.86, 3.21, 9.96], [2.47, 7.95, 9.95], [6.32, 0.77, 9.94], [6.68, 5.03, 9.92], [4.06, 5.71, 9.99], [-4.69, 9.78, 10.0], [8.3, 2.62, 9.97], [-1.48, 5.2, 9.94], [-3.02, 7.54, 9.92], [0.14, 2.99, 9.96], [-6.95, 9.8, 9.52]], "top_of_the_easiest_route_A": [[-1.74, 6.81, 17.89], [-3.87, 8.96, 17.81], [6.26, 5.95, 17.87], [-0.41, 1.74, 17.83], [4.16, 8.18, 17.8], [3.39, 5.27, 17.8], [8.43, 3.88, 17.87], [7.55, 0.94, 17.8], [1.25, 7.51, 17.8], [0.48, 4.67, 17.81], [5.47, 3.04, 17.79], [-0.9, 9.64, 17.83], [2.5, 2.42, 17.76], [-3.46, 7.29, 18.78], [5.38, 9.48, 18.75], [4.62, 6.47, 18.8], [8.8, 2.2, 18.81], [2.51, 8.69, 18.97], [1.76, 5.81, 18.75], [6.7, 4.22, 18.77], [5.82, 1.37, 18.75], [-0.46, 7.97, 18.8], [-1.16, 5.14, 18.77], [3.79, 3.55, 18.68], [-2.59, 10.16, 18.69], [0.88, 2.96, 18.69], [5.29, 10.16, 20.67], [9.23, 3.09, 20.64], [7.95, 5.56, 20.82], [6.76, 7.88, 20.67], [-2.85, 10.26, 20.67], [1.11, 3.15, 20.68], [-0.32, 5.43, 20.66], [-1.41, 7.91, 20.64], [-0.14, 10.37, 20.66], [3.84, 3.27, 20.67], [2.39, 5.57, 20.67], [1.18, 7.92, 20.71], [2.51, 10.25, 20.71], [6.53, 3.37, 20.66], [5.17, 5.69, 20.64], [3.86, 7.93, 20.71], [8.73, 2.22, 11.84], [6.66, 4.48, 11.89], [5.85, 1.54, 11.85], [4.57, 6.59, 11.86], [3.7, 3.74, 11.75], [2.95, 0.72, 11.88], [2.44, 8.79, 11.89], [1.68, 5.88, 11.78], [0.76, 2.91, 11.83], [5.42, 9.49, 11.84], [-0.4, 8.01, 11.88], [-1.3, 5.12, 11.91], [-3.31, 7.31, 11.92], [-0.9, 3.41, 12.79], [7.92, 5.63, 12.83], [7.07, 2.77, 12.77], [5.85, 7.8, 12.82], [4.94, 4.92, 12.75], [4.15, 2.03, 12.66], [3.74, 9.97, 12.84], [2.9, 7.09, 12.84], [2.02, 4.16, 12.68], [1.26, 1.22, 12.75], [0.83, 9.27, 12.8], [0.0, 6.32, 12.76], [-2.05, 8.48, 12.82], [8.35, 3.91, 14.14], [6.26, 6.08, 14.14], [5.41, 3.18, 14.09], [4.17, 8.26, 14.11], [3.33, 5.35, 14.08], [2.49, 2.46, 14.08], [7.51, 1.02, 14.13], [1.23, 7.52, 14.13], [0.41, 4.64, 14.11], [-0.44, 1.74, 14.11], [-0.85, 9.7, 14.13], [-1.68, 6.8, 14.16], [-3.78, 8.97, 14.13], [-1.26, 5.12, 15.34], [-3.37, 7.29, 15.34], [6.67, 4.38, 15.32], [5.38, 9.47, 15.3], [4.6, 6.58, 15.32], [3.76, 3.67, 15.24], [8.74, 2.2, 15.33], [2.5, 8.72, 15.33], [1.7, 5.83, 15.3], [0.81, 2.94, 15.27], [5.84, 1.44, 15.29], [-0.39, 7.97, 15.34], [-2.52, 10.16, 15.28], [7.94, 5.57, 16.54], [5.83, 7.76, 16.51], [5.01, 4.84, 16.48], [3.75, 9.92, 16.52], [2.92, 7.03, 16.52], [2.09, 4.13, 16.45], [7.1, 2.66, 16.5], [0.83, 9.19, 16.52], [0.01, 6.31, 16.51], [-0.84, 3.41, 16.49], [4.17, 1.94, 16.44], [-2.11, 8.47, 16.5], [1.24, 1.24, 16.46], [-4.25, 8.38, 1.1], [-0.22, 1.29, 1.1], [-1.59, 3.62, 1.14], [-2.89, 6.05, 1.15], [-1.55, 8.4, 1.11], [2.5, 1.32, 1.09], [1.12, 3.64, 1.1], [-0.19, 6.0, 1.1], [1.13, 8.39, 1.12], [5.19, 1.35, 1.1], [3.83, 3.68, 1.1], [2.49, 6.0, 1.13], [3.88, 8.37, 1.12], [7.9, 1.3, 1.1], [6.54, 3.7, 1.14], [5.23, 6.06, 1.1], [-2.93, 7.58, 3.34], [1.15, 0.53, 3.3], [-0.22, 2.87, 3.31], [-1.57, 5.22, 3.35], [-0.21, 7.57, 3.32], [3.86, 0.51, 3.34], [2.5, 2.87, 3.35], [1.15, 5.22, 3.31], [2.51, 7.57, 3.3], [6.57, 0.51, 3.29], [5.23, 2.86, 3.33], [3.88, 5.22, 3.29], [5.24, 7.58, 3.3], [9.3, 0.52, 3.29], [7.94, 2.86, 3.33], [6.6, 5.22, 3.32], [-1.58, 6.78, 5.55], [-2.94, 9.14, 5.55], [1.14, 2.08, 5.54], [-0.2, 4.43, 5.55], [1.15, 6.79, 5.53], [-0.23, 9.12, 5.53], [3.86, 2.06, 5.56], [2.52, 4.43, 5.53], [3.88, 6.74, 5.5], [2.49, 9.14, 5.47], [6.58, 2.06, 5.53], [5.25, 4.41, 5.53], [6.59, 6.76, 5.55], [5.25, 9.14, 5.49], [9.31, 2.07, 5.53], [7.96, 4.42, 5.57], [-0.19, 6.02, 7.77], [-1.62, 8.35, 7.78], [2.46, 1.31, 7.77], [1.23, 3.68, 7.77], [2.52, 5.99, 7.7], [1.12, 8.36, 7.72], [5.19, 1.25, 7.73], [3.91, 3.65, 7.73], [5.23, 5.92, 7.75], [3.85, 8.34, 7.53], [7.94, 1.25, 7.71], [6.59, 3.54, 7.78], [-2.93, 5.94, 7.78], [-4.33, 8.32, 7.77], [-0.21, 1.29, 7.74], [-1.52, 3.6, 7.76], [1.21, 5.36, 9.93], [-0.26, 7.7, 9.92], [3.48, 0.53, 9.97], [2.88, 3.2, 9.98], [1.77, 9.5, 10.06], [5.53, 2.31, 10.04], [6.69, 4.89, 9.95], [5.29, 7.11, 10.1], [-4.72, 9.69, 9.98], [8.23, 2.62, 9.94], [-1.48, 5.15, 9.93], [-3.01, 7.47, 9.94], [0.12, 2.85, 9.94], [3.56, 8.37, 9.65]]}, "run_times": ["search for forms and paths on the learned potential PET-MAD, 28 runs (107 to 185 atoms): 2 to 1,494 s each on 8 vCPUs (AMD EPYC, Intel Xeon).", "search for forms and paths on the learned potential PET-MAD, 2 runs (183 to 185 atoms): 12,049 to 13,479 s each on 16 vCPUs (AMD EPYC).", "force constants on the learned potential PET-MAD, from which DFT's optimiser starts, 20 runs (183 to 185 atoms): 63 to 537 s each on 8 vCPUs (AMD EPYC, Intel Xeon).", "r²SCAN relaxations of forms, paths and saddles in the DFT code, 27 runs (183 to 185 atoms): 15 to 294 s each on one H100.", "r²SCAN single point, with a search for lower electronic states, in the DFT code, 15 runs (108 to 185 atoms): 40 to 81 s each on one H100.", "PBEsol stresses of the perfect crystal, for its lattice, in the DFT code (1 atoms): 5 s on 16 vCPUs (AMD EPYC).", "PBEsol single point, with a search for lower electronic states, in the DFT code, 10 runs (107 to 185 atoms): 21 to 39 s each on one H100.", "RPBE stresses of the perfect crystal, for its lattice, in the DFT code (1 atoms): 5 s on 16 vCPUs (AMD EPYC).", "RPBE single point, with a search for lower electronic states, in the DFT code, 10 runs (107 to 185 atoms): 22 to 41 s each on one H100.", "r²SCAN single point, with a search for lower electronic states, in the DFT code, 2 runs (108 to 184 atoms): 49 to 69 s each on one H200.", "PBEsol single point, with a search for lower electronic states, in the DFT code, 2 runs (108 to 184 atoms): 20 to 37 s each on one H200.", "RPBE single point, with a search for lower electronic states, in the DFT code, 2 runs (108 to 184 atoms): 27 to 37 s each on one H200.", "r²SCAN relaxations of forms, paths and saddles in the DFT code, 10 runs (107 to 108 atoms): 375 to 4,251 s each on 8 vCPUs (AMD EPYC, Intel Xeon).", "r²SCAN single point, with a search for lower electronic states, in the DFT code, 3 runs (107 atoms): 384 to 700 s each on 16 vCPUs (AMD EPYC, AMD EPYC 9755)."]}